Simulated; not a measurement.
{"formula": "Sr8Rh3NbO16", "space_group": "I-42m", "property": "infrared spectrum", "method": {"name": "PBEsol+U (U = 3.5 eV on Rh), from the harmonic vibrations at Γ and the Born charges", "program": "dft", "known_error": "In our tests of r²SCAN on 200 measured infrared and Raman lines of 41 crystals, half of the frequencies were within 1.6% and nine in ten within 7%, soft ones worst, but no intensity was compared with a measurement; none of those tests was on a magnet or was in PBEsol+U."}, "notes": ["By symmetry, the optical modes are 15A, seen in Raman spectra alone; and 16B1 + 25B2 + 25B3, seen in both Raman and infrared spectra.", "Only a few kinds of bond are examined in naming a mode's motion, so it may also stretch others.", "The magnetic order has less symmetry than the atoms, and the modes are averaged over its domains, so any splitting that it causes is left out.", "The lines are at their harmonic, transverse frequencies, and a negative one is imaginary. Stability away from Γ wasn't calculated. Intensities are areas, averaged over directions and for a mole of the formula as it's written. A relative one has the largest as 100, and is null where symmetry forbids the line. Brackets give the direction of the field that is absorbed. Only the main shares of the kinetic energy are given.", "HSE06, or a U, can also open a gap in a crystal that is really a metal, and an insulator's response then doesn't apply to it.", "The remaining notes are on the crystal's structure and ground state.", "Without a U, r²SCAN can turn an insulating oxide or halide with moments into a metal.", "r²SCAN can give a metal moments that are too large, or that the real one lacks, and can choose the wrong order."], "caution": "Some of these results are doubtful; see the notes after them.", "values": {"infrared_active_lines": 66, "strongest_line_cm-1": null}, "structure": {"cell": {"a": 5.513, "c": 25.577}, "sites": [["Sr", "4e", 0, 0, 0.1766], ["Sr", "4e", 0, 0, 0.3221], ["Sr", "8h", 0, 0.5, 0.0746], ["Rh", "2a", 0, 0, 0], ["Rh", "4d", 0, 0.5, 0.25], ["Nb", "2b", 0, 0, 0.5], ["O", "4e", 0, 0, 0.0814], ["O", "4e", 0, 0, 0.4203], ["O", "8h", 0, 0.5, 0.1695], ["O", "8i", 0.2091, 0.2091, 0.2498], ["O", "8i", 0.248, 0.248, 0.5]], "relaxed_in": "r²SCAN", "starting_structure": "a guess, made by putting other elements into another crystal's structure, and relaxing or resizing it with learned potentials"}, "ground_state": {"method": "r²SCAN", "program": "dft", "energy_above_hull_meV_per_atom": 2, "magnetic_order": "ferromagnetic", "kind_of_order_is_decided_in_this_method": false}, "notes_on_the_results": {"notes": ["In r²SCAN the gap is under 0.3 eV, so the crystal was relaxed again in PBEsol+U, with a U of 3.5 eV on Rh. These results are for that crystal, and the structure that is given is the one from which it began. The new cell is 1.3% smaller, with the space group I222, and its gap on the k-mesh is 0.13 eV. Any axes, sites and symmetries in these results are that group's. In PBEsol+U the gap is only 0.09 eV, under our limit of 0.1 eV, below which the response to a field may not be converged. So the spectrum's numbers are only as calculated, and the instability is unsure too. None but the number of lines counts as a value.", "The second strongest line, at 603 cm⁻¹, is 85% as strong as the strongest, so a small error could make them change places.", "The Born charges, as means over directions and each element's atoms, are 2.56 for Sr, 3.50 for Rh, 7.51 for Nb and −2.41 for O. A line's dipole needn't follow from the mean Born charges, since their principal values run from 1.49 to 7.70 for Rh and from −4.96 to −0.99 for O.", "An imaginary frequency means that in PBEsol+U the crystal would distort along that vibration. Moving the atoms along the vibration at 46i cm⁻¹ would lower the space group to C2.", "The crystal has no gap in r²SCAN, and a separate run found one of 0.36 eV in HSE06. That gap is from a start with the d or f orbitals filled another way, which ends 7 meV per atom below the usual start, with no atom moved. A run from such a start needn't keep the magnetic order.", "The remaining notes are on the crystal's structure and ground state.", "The crystal's relaxation began in space group I-4 with 28 atoms in the primitive cell, and ended within 0.03 Å of the higher symmetry of space group I-42m.", "The magnetic order is undecided, since the lowest states are too close to rank with confidence.", "The Rh ions lie on a symmetry axis and, by a rough count from the net moment, may have their d level partly filled. Uniform strains that split it led to no clearly lower state, but no run started from a Jahn–Teller distortion that alternates from ion to ion. So r²SCAN could have missed a gap that needs such a distortion, or an order of the orbitals or charges.", "The ground state leaves out spin–orbit coupling, which is strong on Rh, and can change or remove the moments, and with them the order and any gap."]}, "run_times": {"this_property": ["PBEsol+U single point, 9 runs (28 atoms, 25 k-points, spin-polarised): 63 s to 2.1 min each on 4 vCPUs (Intel Xeon), summing to 15 min.", "PBEsol+U single point (28 atoms, 160 k-points, spin-polarised): 59 s on 16 vCPUs (AMD EPYC).", "PBEsol+U search for the lowest filling of the orbitals, 2 runs (28 atoms, 9 k-points, spin-polarised, light settings): 5.6 to 7.2 min each on 4 vCPUs (Intel Xeon).", "PBEsol+U relaxation, 3 runs (28 atoms, spin-polarised): from 44 s (48 k-points, 4 steps) to 3.1 min (100 k-points, 9 steps) on 16 vCPUs, summing to 4.8 min.", "PBEsol+U single point with band energies, 4 runs (28 atoms, 243 k-points, spin-polarised): from 51 s (bands at 17 k-points) to 84 s (bands at 127 k-points) on 16 vCPUs (AMD EPYC), summing to 4.1 min.", "PBEsol+U DFPT Γ-point phonons, permittivity and Born charges with their ground state (28 atoms, 100 k-points, further k-points of its own for the field's response, spin-polarised): 39 min on 16 vCPUs (Intel Xeon).", "Together these used 15 vCPU-hours."]}}